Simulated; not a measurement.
{"material": "Cmcm Sr₂Ta₂O₇(010) on Pnma Ca₂SiO₄(100)", "family": "junctions of semiconductors and insulators", "design": {"substrate": "Ca2SiO4", "film": "Sr2Ta2O7", "fit": 1}, "method": "One abrupt interface between two stoichiometric slabs in vacuum, at 0 K, with the film strained to the substrate. Indices are on the axes of each space group's standard setting. Each crystal was relaxed beforehand in r²SCAN+rVV10 in VASP. The learned potential PET-MAD ranked its faces and endings, and with D3 chose the arrangement, and but for magnetic metals and some other magnets set the film's thinning and inner displacements and each slab's far face, which DFT holds as they are. r²SCAN+rVV10 in our DFT code (PAW, 480 eV, dipole correction) relaxed up to 6 Å on each side of the interface, and the same atoms of each slab alone, for up to three pairs of endings. The values are those of the pair with the highest work of separation less the cost of its two cuts, which is the potential's less what the bare slabs gain in DFT. Band edges are those of the unstrained bulk crystals in HSE06, plus any spin–orbit shift from r²SCAN in VASP, lined up by the atoms' potentials in each slab's middle, and followed to the interface along any field there.", "check_against_measurements": {"summary": "The valence offsets were compared with published measurements on 103 pairs, whatever face was measured, and the conduction offsets on 40, many of them derived from measured gaps. They were 0.91 and 0.93 eV off (root mean square). Half of the valence offsets were within 0.38 eV, but 19 missed by over 1 eV, and the worst by 3.9 eV. Sorted afterwards, those with a face that is said to be made neutral by a partly filled plane, or with a warning of a field, did no better than predicting no change, and those with a gap of over 6 eV were about 1.2 eV off. The work and the dipole are unchecked. About a fifth of the library was added after this comparison: most of its magnets, ordered alloys and semimetals, every crystal of over 24 atoms, and those with Pr, Nd or a noble gas.", "properties": {"valence offset": {"bar": "missed, with a mean error in a change of 0.92 eV, against a bar of 0.35 and 1.76 for predicting no change", "least_change_taken_as_resolved": "0.95 eV"}, "conduction offset": {"bar": "missed, with a mean error in a change of 0.70 eV, against a bar of 0.35 and 1.42 for predicting no change", "least_change_taken_as_resolved": "0.95 eV"}}}, "known_limit": "Our DFT code often warns that a k-mesh, which is shifted off Γ, lacks the crystal's symmetry. For 107 bulk crystals with that warning, the HSE06 gaps were within 0.1 eV of VASP's. Its effect on the slabs is untested.", "warnings": ["Only those faces of Ca₂SiO₄ that have small cells were tried, so it may have one of lower energy.", "Nothing tests how far the two crystals would react in time, or whether this interface could be grown. Other faces, endings or oxygen contents can give very different values."], "caution": "Some of these results are doubtful; see the notes after them.", "substrate": {"formula": "Ca2SiO4", "space_group": "Pnma", "lattice_lengths_A": [11.174, 6.745, 5.072], "face": "(100)", "cells_in_the_ending": 1, "outer_planes_before_relaxing": "Ca, O₂ at 0.6 Å, SiO at 1.4 Å, O at 2.0 Å", "on_the_relaxed_bare_face": "each element's outermost atom lies at a depth of 0.0 Å for Ca, 0.3 Å for O and 1.0 Å for Si", "hse06_gap_eV": 5.93, "r2scan_rvv10_gap_without_spin_orbit_coupling_eV": 4.7, "spin_orbit_coupling_included": false, "bare_ionisation_energy_eV": 5.47, "bare_electron_affinity_eV": -0.46}, "film": {"formula": "Sr2Ta2O7", "space_group": "Cmcm", "lattice_lengths_A": [3.955, 27.185, 5.689], "face": "(010)", "cells_in_the_ending": 1, "outer_planes_before_relaxing": "SrO₂, TaO at 1.6 Å", "on_the_relaxed_bare_face": "each element's outermost atom lies at a depth of 0.0 Å for O, 0.5 Å for Sr and 1.2 Å for Ta", "note": "The lattice lengths are the unstrained crystal's, and the bare levels the strained film's.", "hse06_gap_eV": 4.36, "r2scan_rvv10_gap_without_spin_orbit_coupling_eV": 3.43, "spin_orbit_coupling_included": true, "bare_ionisation_energy_eV": 7.46, "bare_electron_affinity_eV": 3.1}, "fit": "3 cells of Sr₂Ta₂O₇(010) on 2 of Ca₂SiO₄(100), with [10-1] along [010], in 68.4 Å² and 244 atoms; the film is strained by +4.2% and −2.7% in the plane and −0.3% along its normal", "values": {"valence_offset_eV": -0.97, "conduction_offset_eV": -2.54, "work_of_separation_J_per_m2": 1.12, "shortest_distance_across_A": 2.35, "interface_dipole_eV": 1.02, "alignment": "staggered (type II), with the lower conduction edge in Sr₂Ta₂O₇ and the higher valence edge in Ca₂SiO₄"}, "standard_errors": {}, "definitions": {"valence_offset_eV": "The film's valence edge less the substrate's.", "conduction_offset_eV": "The film's conduction edge less the substrate's.", "work_of_separation_J_per_m2": "The energy to part the interface into two relaxed slabs, with the film still strained.", "shortest_distance_across_A": "The shortest distance between an atom of the substrate and one of the film.", "interface_dipole_eV": "How far joining raises the film's levels against the substrate's, from where a common vacuum level puts them."}, "search": ["the learned potential PET-MAD, with D3's dispersion, relaxed 32 placings, and has a work of separation of 1.18 J/m² for this one", "Ca₂SiO₄ ends, before relaxing and in one cell of its face, in Ca, O₂ at 0.6 Å, SiO at 1.4 Å, O at 2.0 Å", "Sr₂Ta₂O₇ ends, before relaxing and in one cell of its face, in SrO₂, TaO at 1.6 Å"], "other_endings": [], "bonding": "shortest distance across 2.35 Å (O–Ca, the film's atom first); contacts within 1.17 times their covalent radii and 0.7 Å of both atoms' shortest: O–Ca 5.8 per nm² at 2.35–2.79 Å, Sr–O 5.8 per nm² at 2.41–2.84 Å, Sr–Si 1.5 per nm² at 3.07 Å", "structure": {"cell_A": [[0.0, 6.745, 0.0], [-10.145, 0.0, 0.0], [0.0, 0.0, 61.44]], "symbols": "Ca O O Si O O Ca Ca O O Si O O Ca Ca O O Si O O Ca Ca O O Si O O Ca Ca O O Si O O Ca Ca O O Si O O Ca Ca O O Si O O Ca Ca O O Si O O Ca Ca O O Si O O Ca Ca O O Si O O Ca Ca O O Si O O Ca Ca O O Si O O Ca Ca O O Si O O Ca Ca O O Si O O Ca Ca O O Si O O Ca Ca O O Si O O Ca Sr O O Ta O O O Ta Sr O O O O Sr Ta O O O Ta O O Sr Sr O O Ta O O O Ta Sr O O O O Sr Ta O O O Ta O O Sr Sr O O Ta O O O Ta Sr O O O O Sr Ta O O O Ta O O Sr Sr O O Ta O O O Ta Sr O O O O Sr Ta O O O Ta O O Sr Sr O O Ta O O O Ta Sr O O O O Sr Ta O O O Ta O O Sr Sr O O Ta O O O Ta Sr O O O O Sr Ta O O O Ta O O Sr", "substrate_atoms": 112, "positions_from_the_learned_potential_A": [[-2.78, 5.06, 6.88], [-3.54, 0.31, 7.23], [-3.54, 3.06, 7.24], [-2.96, 1.69, 7.93], [-1.37, 1.69, 8.13], [-1.48, 5.06, 8.57], [-5.13, 3.32, 9.0], [-5.13, 0.05, 9.01], [-3.66, 1.69, 9.45], [-3.8, 5.06, 9.96], [-2.18, 5.06, 10.09], [-1.53, 6.36, 10.83], [-1.53, 3.75, 10.82], [-2.5, 1.69, 11.4], [-5.02, 5.06, 12.09], [-4.04, 0.37, 12.72], [-4.04, 3.0, 12.72], [-4.71, 1.69, 13.46], [-1.26, 1.69, 13.5], [-1.03, 5.06, 14.11], [-2.54, 3.37, 14.54], [-2.54, 0.0, 14.54], [-4.05, 1.69, 14.98], [-3.81, 5.06, 15.58], [-0.37, 5.06, 15.62], [-1.03, 6.37, 16.36], [-1.03, 3.74, 16.36], [-0.05, 1.69, 16.99], [-2.59, 5.06, 17.68], [-3.56, 0.37, 18.31], [-3.56, 3.0, 18.31], [-2.9, 1.69, 19.05], [-1.28, 1.69, 19.09], [-1.51, 5.06, 19.69], [-5.07, 3.37, 20.13], [-5.07, 0.0, 20.13], [-3.56, 1.69, 20.57], [-3.8, 5.06, 21.17], [-2.17, 5.06, 21.21], [-1.51, 6.37, 21.95], [-1.51, 3.74, 21.95], [-2.48, 1.69, 22.58], [-5.01, 5.09, 23.29], [-4.03, 0.4, 23.87], [-4.07, 3.01, 23.88], [-4.72, 1.69, 24.62], [-1.27, 1.73, 24.68], [-1.07, 5.1, 25.2], [-2.59, 3.44, 25.7], [-2.56, 0.02, 25.71], [-4.06, 1.69, 26.15], [-3.9, 5.09, 26.44], [-0.36, 5.13, 26.68], [-0.83, 6.55, 27.38], [-1.09, 3.91, 27.49], [-0.16, 1.96, 28.01], [-7.85, 5.06, 6.88], [-8.62, 0.31, 7.23], [-8.61, 3.06, 7.24], [-8.04, 1.69, 7.93], [-6.44, 1.69, 8.13], [-6.55, 5.06, 8.57], [-0.06, 3.32, 9.0], [-0.06, 0.05, 9.01], [-8.74, 1.69, 9.45], [-8.87, 5.06, 9.96], [-7.25, 5.06, 10.09], [-6.6, 6.36, 10.83], [-6.6, 3.75, 10.82], [-7.57, 1.69, 11.4], [-10.09, 5.06, 12.09], [-9.12, 0.37, 12.72], [-9.12, 3.0, 12.72], [-9.78, 1.69, 13.46], [-6.33, 1.69, 13.5], [-6.1, 5.06, 14.11], [-7.61, 3.37, 14.54], [-7.61, 0.0, 14.54], [-9.12, 1.69, 14.98], [-8.88, 5.06, 15.58], [-5.44, 5.06, 15.62], [-6.1, 6.37, 16.36], [-6.1, 3.74, 16.36], [-5.13, 1.69, 16.99], [-7.66, 5.06, 17.68], [-8.64, 0.37, 18.31], [-8.64, 3.0, 18.31], [-7.97, 1.69, 19.05], [-6.35, 1.69, 19.09], [-6.58, 5.06, 19.69], [0.0, 3.37, 20.13], [0.0, 0.0, 20.13], [-8.63, 1.69, 20.57], [-8.87, 5.06, 21.17], [-7.24, 5.06, 21.21], [-6.58, 6.37, 21.95], [-6.58, 3.74, 21.95], [-7.56, 1.69, 22.58], [-10.09, 5.08, 23.25], [-9.13, 0.38, 23.92], [-9.15, 2.99, 23.8], [-9.8, 1.71, 24.61], [-6.34, 1.67, 24.67], [-6.23, 5.16, 25.18], [-7.62, 3.44, 25.52], [-7.69, 0.02, 25.8], [-9.12, 1.8, 26.12], [-8.9, 4.99, 26.63], [-5.48, 5.05, 26.66], [-6.1, 6.29, 27.55], [-6.09, 3.64, 27.28], [-5.31, 1.63, 28.01], [-7.37, 0.47, 54.1], [-9.9, 0.49, 54.56], [-1.46, 4.93, 54.56], [-0.6, 6.08, 53.44], [-9.06, 4.96, 53.13], [-9.92, 0.43, 51.72], [-1.44, 5.0, 51.72], [-9.05, 1.58, 50.49], [-9.05, 4.96, 50.52], [-7.37, 0.46, 50.31], [-9.91, 0.46, 49.02], [-1.45, 4.96, 49.02], [-2.3, 0.46, 47.72], [-0.61, 2.71, 47.53], [-0.61, 6.08, 47.53], [-9.89, 0.51, 46.32], [-8.24, 2.66, 46.32], [-0.61, 2.71, 44.92], [-9.06, 1.59, 44.67], [-9.88, 0.5, 43.4], [-8.25, 2.68, 43.41], [-2.3, 0.46, 43.26], [-9.06, 1.59, 41.22], [-8.25, 6.05, 41.08], [-9.88, 3.87, 41.08], [-9.06, 4.96, 39.81], [-0.61, 6.09, 39.56], [-1.47, 1.54, 38.17], [-3.13, 6.14, 38.17], [-7.37, 0.46, 36.95], [-0.61, 6.08, 36.95], [-9.06, 1.59, 36.76], [-8.22, 6.09, 35.47], [-9.91, 3.83, 35.47], [-0.62, 6.11, 34.15], [-9.05, 1.59, 34.1], [-9.03, 4.97, 33.97], [-8.15, 6.16, 32.82], [-6.33, 1.47, 32.7], [-9.03, 1.62, 31.66], [-7.48, 0.53, 31.04], [-1.29, 1.44, 30.04], [-9.69, 3.57, 29.83], [-0.97, 5.69, 29.65], [-0.61, 2.71, 54.1], [-3.13, 2.74, 54.56], [-4.84, 0.43, 54.56], [-3.98, 1.59, 53.44], [-2.3, 0.47, 53.13], [-3.16, 2.68, 51.72], [-4.82, 0.5, 51.72], [-2.29, 3.83, 50.49], [-2.29, 0.46, 50.52], [-0.61, 2.71, 50.31], [-3.15, 2.71, 49.02], [-4.83, 0.46, 49.02], [-5.68, 2.71, 47.72], [-3.99, 4.96, 47.53], [-3.99, 1.59, 47.53], [-3.13, 2.76, 46.32], [-1.47, 4.91, 46.32], [-3.99, 4.96, 44.92], [-2.3, 3.84, 44.67], [-3.11, 2.75, 43.4], [-1.49, 4.92, 43.41], [-5.68, 2.71, 43.26], [-2.3, 3.84, 41.22], [-1.49, 1.55, 41.08], [-3.11, 6.12, 41.08], [-2.3, 0.47, 39.81], [-3.99, 1.59, 39.56], [-4.85, 3.78, 38.17], [-6.51, 1.64, 38.17], [-0.61, 2.71, 36.95], [-3.99, 1.59, 36.95], [-2.3, 3.84, 36.76], [-1.46, 1.59, 35.47], [-3.14, 6.08, 35.47], [-3.98, 1.6, 34.19], [-2.28, 3.86, 33.96], [-2.29, 0.44, 34.02], [-1.6, 1.71, 32.77], [-9.99, 3.82, 32.81], [-2.21, 3.92, 31.24], [-0.46, 2.69, 31.15], [-4.63, 3.54, 29.9], [-3.42, 6.23, 29.9], [-3.7, 1.58, 31.15], [-3.99, 4.96, 54.1], [-6.52, 4.99, 54.56], [-8.22, 2.68, 54.56], [-7.37, 3.84, 53.44], [-5.68, 2.71, 53.13], [-6.54, 4.93, 51.72], [-8.2, 2.75, 51.72], [-5.67, 6.08, 50.49], [-5.67, 2.71, 50.52], [-3.99, 4.96, 50.31], [-6.53, 4.96, 49.02], [-8.21, 2.71, 49.02], [-9.06, 4.96, 47.72], [-7.37, 0.46, 47.53], [-7.37, 3.84, 47.53], [-6.51, 5.01, 46.32], [-4.85, 0.41, 46.32], [-7.37, 0.46, 44.92], [-5.68, 6.08, 44.67], [-6.49, 5.0, 43.4], [-4.87, 0.43, 43.41], [-9.06, 4.96, 43.26], [-5.68, 6.09, 41.22], [-4.87, 3.8, 41.08], [-6.49, 1.63, 41.08], [-5.68, 2.71, 39.81], [-7.37, 3.84, 39.56], [-8.23, 6.03, 38.17], [-9.89, 3.89, 38.17], [-3.99, 4.96, 36.95], [-7.37, 3.84, 36.95], [-5.68, 6.08, 36.76], [-4.84, 3.84, 35.47], [-6.52, 1.59, 35.47], [-7.37, 3.8, 34.13], [-5.7, 6.06, 33.93], [-5.67, 2.7, 33.98], [-4.72, 3.85, 32.76], [-3.26, 6.14, 32.72], [-5.87, 5.92, 31.16], [-4.09, 4.92, 30.99], [-8.54, 6.28, 29.93], [-6.76, 1.74, 29.85], [-7.22, 4.33, 29.3]], "relaxed_positions_A": [[-2.78, 5.06, 6.88], [-3.54, 0.31, 7.23], [-3.54, 3.06, 7.24], [-2.96, 1.69, 7.93], [-1.37, 1.69, 8.13], [-1.48, 5.06, 8.57], [-5.13, 3.32, 9.0], [-5.13, 0.05, 9.01], [-3.66, 1.69, 9.45], [-3.8, 5.06, 9.96], [-2.18, 5.06, 10.09], [-1.53, 6.36, 10.83], [-1.53, 3.75, 10.82], [-2.5, 1.69, 11.4], [-5.02, 5.06, 12.09], [-4.04, 0.37, 12.72], [-4.04, 3.0, 12.72], [-4.71, 1.69, 13.46], [-1.26, 1.69, 13.5], [-1.03, 5.06, 14.11], [-2.54, 3.37, 14.54], [-2.54, 0.0, 14.54], [-4.05, 1.69, 14.98], [-3.81, 5.06, 15.58], [-0.37, 5.06, 15.62], [-1.03, 6.37, 16.36], [-1.03, 3.74, 16.36], [-0.05, 1.69, 16.99], [-2.59, 5.06, 17.68], [-3.56, 0.37, 18.31], [-3.56, 3.0, 18.31], [-2.9, 1.69, 19.05], [-1.28, 1.69, 19.09], [-1.51, 5.06, 19.69], [-5.07, 3.37, 20.13], [-5.07, 0.0, 20.13], [-3.56, 1.69, 20.57], [-3.8, 5.06, 21.17], [-2.17, 5.06, 21.21], [-1.51, 6.37, 21.95], [-1.51, 3.74, 21.95], [-2.48, 1.69, 22.58], [-5.01, 5.09, 23.27], [-4.03, 0.4, 23.88], [-4.07, 3.01, 23.9], [-4.71, 1.69, 24.63], [-1.27, 1.73, 24.71], [-1.07, 5.1, 25.2], [-2.58, 3.44, 25.71], [-2.55, 0.01, 25.71], [-4.05, 1.68, 26.17], [-3.88, 5.09, 26.48], [-0.35, 5.13, 26.67], [-0.82, 6.55, 27.38], [-1.08, 3.91, 27.5], [-0.14, 1.97, 28.01], [-7.85, 5.06, 6.88], [-8.62, 0.31, 7.23], [-8.61, 3.06, 7.24], [-8.04, 1.69, 7.93], [-6.44, 1.69, 8.13], [-6.55, 5.06, 8.57], [-0.06, 3.32, 9.0], [-0.06, 0.05, 9.01], [-8.74, 1.69, 9.45], [-8.87, 5.06, 9.96], [-7.25, 5.06, 10.09], [-6.6, 6.36, 10.83], [-6.6, 3.75, 10.82], [-7.57, 1.69, 11.4], [-10.09, 5.06, 12.09], [-9.12, 0.37, 12.72], [-9.12, 3.0, 12.72], [-9.78, 1.69, 13.46], [-6.33, 1.69, 13.5], [-6.1, 5.06, 14.11], [-7.61, 3.37, 14.54], [-7.61, 0.0, 14.54], [-9.12, 1.69, 14.98], [-8.88, 5.06, 15.58], [-5.44, 5.06, 15.62], [-6.1, 6.37, 16.36], [-6.1, 3.74, 16.36], [-5.13, 1.69, 16.99], [-7.66, 5.06, 17.68], [-8.64, 0.37, 18.31], [-8.64, 3.0, 18.31], [-7.97, 1.69, 19.05], [-6.35, 1.69, 19.09], [-6.58, 5.06, 19.69], [0.0, 3.37, 20.13], [0.0, 0.0, 20.13], [-8.63, 1.69, 20.57], [-8.87, 5.06, 21.17], [-7.24, 5.06, 21.21], [-6.58, 6.37, 21.95], [-6.58, 3.74, 21.95], [-7.56, 1.69, 22.58], [-10.09, 5.08, 23.24], [-9.14, 0.38, 23.94], [-9.15, 2.99, 23.81], [-9.79, 1.72, 24.62], [-6.34, 1.66, 24.69], [-6.21, 5.16, 25.19], [-7.61, 3.44, 25.51], [-7.68, 0.01, 25.79], [-9.1, 1.8, 26.14], [-8.89, 4.98, 26.63], [-5.47, 5.05, 26.67], [-6.1, 6.28, 27.56], [-6.08, 3.63, 27.29], [-5.31, 1.63, 28.01], [-7.37, 0.46, 54.12], [-9.9, 0.49, 54.58], [-1.46, 4.93, 54.58], [-0.6, 6.08, 53.46], [-9.06, 4.96, 53.15], [-9.92, 0.43, 51.75], [-1.44, 4.99, 51.74], [-9.05, 1.58, 50.51], [-9.05, 4.96, 50.54], [-7.37, 0.46, 50.33], [-9.91, 0.46, 49.04], [-1.45, 4.96, 49.04], [-2.3, 0.46, 47.74], [-0.61, 2.71, 47.56], [-0.61, 6.08, 47.56], [-9.89, 0.51, 46.34], [-8.24, 2.66, 46.34], [-0.61, 2.71, 44.95], [-9.07, 1.59, 44.69], [-9.88, 0.5, 43.42], [-8.25, 2.68, 43.43], [-2.3, 0.46, 43.28], [-9.06, 1.59, 41.24], [-8.25, 6.05, 41.1], [-9.88, 3.87, 41.1], [-9.07, 4.96, 39.84], [-0.61, 6.09, 39.58], [-1.47, 1.54, 38.19], [-3.13, 6.14, 38.19], [-7.37, 0.46, 36.97], [-0.61, 6.08, 36.97], [-9.06, 1.59, 36.78], [-8.22, 6.08, 35.49], [-9.91, 3.83, 35.49], [-0.62, 6.1, 34.17], [-9.05, 1.59, 34.1], [-9.03, 4.96, 33.98], [-8.16, 6.16, 32.84], [-6.34, 1.47, 32.73], [-9.04, 1.62, 31.67], [-7.49, 0.52, 31.06], [-1.29, 1.44, 30.05], [-9.69, 3.56, 29.85], [-0.98, 5.68, 29.63], [-0.61, 2.71, 54.12], [-3.13, 2.74, 54.58], [-4.84, 0.43, 54.58], [-3.98, 1.59, 53.46], [-2.3, 0.46, 53.15], [-3.16, 2.68, 51.75], [-4.82, 0.5, 51.74], [-2.29, 3.83, 50.51], [-2.29, 0.46, 50.54], [-0.61, 2.71, 50.33], [-3.15, 2.71, 49.04], [-4.83, 0.46, 49.04], [-5.68, 2.71, 47.74], [-3.99, 4.96, 47.56], [-3.99, 1.59, 47.56], [-3.13, 2.76, 46.34], [-1.47, 4.91, 46.34], [-3.99, 4.96, 44.95], [-2.3, 3.84, 44.69], [-3.11, 2.75, 43.42], [-1.49, 4.92, 43.43], [-5.68, 2.71, 43.28], [-2.3, 3.84, 41.24], [-1.49, 1.55, 41.1], [-3.11, 6.12, 41.1], [-2.3, 0.47, 39.84], [-3.99, 1.59, 39.58], [-4.85, 3.78, 38.19], [-6.51, 1.64, 38.19], [-0.61, 2.71, 36.97], [-3.99, 1.59, 36.97], [-2.3, 3.83, 36.78], [-1.46, 1.59, 35.49], [-3.14, 6.08, 35.49], [-3.98, 1.6, 34.22], [-2.28, 3.86, 33.97], [-2.29, 0.44, 34.03], [-1.6, 1.7, 32.78], [-9.98, 3.81, 32.83], [-2.2, 3.92, 31.27], [-0.47, 2.69, 31.16], [-4.61, 3.55, 29.91], [-3.43, 6.24, 29.92], [-3.69, 1.58, 31.16], [-3.99, 4.96, 54.12], [-6.52, 4.99, 54.58], [-8.22, 2.68, 54.58], [-7.37, 3.84, 53.46], [-5.68, 2.71, 53.15], [-6.54, 4.93, 51.75], [-8.2, 2.75, 51.74], [-5.67, 6.08, 50.51], [-5.67, 2.71, 50.54], [-3.99, 4.96, 50.33], [-6.53, 4.96, 49.04], [-8.22, 2.71, 49.04], [-9.06, 4.96, 47.74], [-7.37, 0.46, 47.56], [-7.37, 3.84, 47.56], [-6.51, 5.01, 46.34], [-4.85, 0.41, 46.34], [-7.37, 0.46, 44.95], [-5.68, 6.08, 44.69], [-6.49, 5.0, 43.42], [-4.87, 0.43, 43.43], [-9.07, 4.96, 43.28], [-5.68, 6.09, 41.24], [-4.87, 3.8, 41.1], [-6.5, 1.62, 41.1], [-5.68, 2.71, 39.84], [-7.37, 3.84, 39.58], [-8.23, 6.03, 38.19], [-9.89, 3.89, 38.19], [-3.99, 4.96, 36.97], [-7.37, 3.84, 36.97], [-5.68, 6.08, 36.78], [-4.84, 3.84, 35.49], [-6.52, 1.59, 35.49], [-7.37, 3.8, 34.15], [-5.7, 6.05, 33.94], [-5.66, 2.69, 34.0], [-4.72, 3.84, 32.77], [-3.25, 6.13, 32.74], [-5.87, 5.91, 31.21], [-4.08, 4.92, 31.01], [-8.54, 6.27, 29.95], [-6.75, 1.72, 29.87], [-7.21, 4.33, 29.31]], "largest_force_eV_per_A": 0.015}, "notes_on_the_results": {"warnings": ["The joined cell has rearranged, moving an atom of Sr in Sr₂Ta₂O₇ by 1.5 Å, and another search could end elsewhere."]}, "run_times": ["structure search with the learned potential PET-MAD and D3 (244 atoms): 706 s on 16 vCPUs (AMD EPYC).", "r²SCAN+rVV10 potentials and edges of a bulk crystal in our DFT code, 2 runs (22 to 28 atoms): 7 to 15 s each on 16 vCPUs (AMD EPYC).", "HSE06 band edges of a bulk crystal in our DFT code, 2 runs (22 to 28 atoms): 16 to 21 s each on 60 vCPUs (AMD EPYC, Intel Xeon).", "r²SCAN+rVV10 relaxation of a slab in our DFT code, 3 runs (112 to 244 atoms): 138 to 1,847 s each on 16 vCPUs (AMD EPYC, Intel Xeon).", "r²SCAN+rVV10 single point of a slab in our DFT code, 3 runs (112 to 244 atoms): 58 to 368 s each on 16 vCPUs (AMD EPYC, Intel Xeon)."]}